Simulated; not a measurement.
{"series": "Wet etching of Si(OH)₃–OH by HF₂⁻", "what_changes": "the number of explicit waters", "about": "These values are gathered from the members' own records, and the series may have further members that aren't given here. A pair of members is compared in the methods that have both. The methods disagree on it if two put it in opposite orders, each by more than any stated margin, and it's otherwise too close to tell if one is within that margin. Signs are counted likewise. A percentage is null where the mean size is within the margin. Agreement between methods doesn't show that they're right.", "quantities": [{"quantity": "the free-energy barrier at 25 °C, in kJ/mol, as the largest rise from the separate reactants, their complex or an intermediate", "methods_and_checks": ["Each cluster is a free molecule, whose name gives the bond that breaks after a dash, or as atoms 1 and 2 of its SMILES, and one step's rate isn't a film's etch rate. The functionals' values are def2-TZVPD single points by PySCF 2.15.1, in SMD water unless another continuum is named, on B3LYP-D4's structures, which a learned potential proposed, and with B3LYP-D4's vibrations. Any CCSD(T) is Psi4 1.11's DLPNO, with MP2's correction to the basis limit and ωB97M-V's solvation. The separate reactants are the cluster alone, and the etchant with its waters, each at 1 mol/L but for water, which is pure. Every method's barrier is along the path whose top is the lowest found by ωB97M-V, though it may start from a minimum beside that path, and every method's highest free energy is on that same path, which needn't be the lowest by the other methods. These calculations missed their check against measurements. ωB97M-V's barriers are 13 kJ/mol (17%) off on average for molecules in water, and order 49 of 53 clearly different pairs rightly, but its differences are about as far off as the measured ones are large. Against films' etch rates it's 27 kJ/mol (30%) off for Si, Ge and their compounds, and 44 (54%) too low for metals' oxides. It orders only 24 of 35 clear pairs of films rightly, and wrongly makes nitride faster than silica in dilute HF, and Ge slower than Si in H₂O₂.", {"for": ["no further water molecules", "1 further water molecule"], "about": "The continuum alone hydrates a small ion too weakly, so with few waters the separate reactants lie too high, by tens of kJ/mol where there are none, and the levels above them are too low. The barrier can still be much higher, with so little water to carry a proton or hydrate the group that leaves."}], "members": [{"member": "no further water molecules", "note": "Associative.", "ωB97M-V": 35.0, "PBE0-D3(BJ)": 44.7, "r²SCAN-D4": 42.3, "LC-ωPBE-D3(BJ)": 40.1, "CCSD(T)": 35.5, "ωB97M-V in C-PCM": 38.9}, {"member": "1 further water molecule", "note": "Associative.", "ωB97M-V": 35.8, "PBE0-D3(BJ)": 42.9, "r²SCAN-D4": 38.4, "LC-ωPBE-D3(BJ)": 44.0, "CCSD(T)": 36.7, "ωB97M-V in C-PCM": 37.6}, {"member": "2 further water molecules", "note": "Associative.", "ωB97M-V": 51.1, "PBE0-D3(BJ)": 56.4, "r²SCAN-D4": 50.0, "LC-ωPBE-D3(BJ)": 59.2, "CCSD(T)": 54.4, "ωB97M-V in C-PCM": 51.3}, {"member": "3 further water molecules", "note": "Associative.", "ωB97M-V": 58.9, "PBE0-D3(BJ)": 58.7, "r²SCAN-D4": 46.6, "LC-ωPBE-D3(BJ)": 65.2, "CCSD(T)": 69.6, "ωB97M-V in C-PCM": 56.3}, {"member": "4 further water molecules", "note": "Associative.", "ωB97M-V": 56.8, "PBE0-D3(BJ)": 57.5, "r²SCAN-D4": 44.8, "LC-ωPBE-D3(BJ)": 64.3, "CCSD(T)": 67.5, "ωB97M-V in C-PCM": 58.0}, {"member": "6 further water molecules", "note": "Associative.", "ωB97M-V": 53.0, "PBE0-D3(BJ)": 50.8, "r²SCAN-D4": 45.3, "LC-ωPBE-D3(BJ)": 54.0, "ωB97M-V in C-PCM": 54.1}], "agreement": {"margin": 4.0, "all methods": {"on_each_member's_sign": {"agree": 6, "disagree": 0}, "on_each_pair's_order": {"agree": 6, "disagree": 1, "too_close_to_tell": 8}}, "PBE0-D3(BJ) against ωB97M-V": {"on_each_member's_sign": {"agree": 6, "disagree": 0}, "on_each_pair's_order": {"agree": 9, "disagree": 0, "too_close_to_tell": 6}, "mean_difference": 3.4, "mean_absolute_difference_as_percent_of_the_mean_size": 8.7, "mean_absolute_difference_in_changes_between_members_as_percent_of_their_mean_size": 46.6}, "r²SCAN-D4 against ωB97M-V": {"on_each_member's_sign": {"agree": 6, "disagree": 0}, "on_each_pair's_order": {"agree": 6, "disagree": 1, "too_close_to_tell": 8}, "mean_difference": -3.87, "mean_absolute_difference_as_percent_of_the_mean_size": 14.8, "mean_absolute_difference_in_changes_between_members_as_percent_of_their_mean_size": 80.5}, "LC-ωPBE-D3(BJ) against ωB97M-V": {"on_each_member's_sign": {"agree": 6, "disagree": 0}, "on_each_pair's_order": {"agree": 11, "disagree": 0, "too_close_to_tell": 4}, "mean_difference": 6.03, "mean_absolute_difference_as_percent_of_the_mean_size": 12.5, "mean_absolute_difference_in_changes_between_members_as_percent_of_their_mean_size": 25.1}, "ωB97M-V in C-PCM against ωB97M-V": {"on_each_member's_sign": {"agree": 6, "disagree": 0}, "on_each_pair's_order": {"agree": 10, "disagree": 0, "too_close_to_tell": 5}, "mean_difference": 0.933, "mean_absolute_difference_as_percent_of_the_mean_size": 3.7, "mean_absolute_difference_in_changes_between_members_as_percent_of_their_mean_size": 20.3}, "CCSD(T) against ωB97M-V": {"on_each_member's_sign": {"agree": 5, "disagree": 0}, "on_each_pair's_order": {"agree": 8, "disagree": 0, "too_close_to_tell": 2}, "mean_difference": 5.22, "mean_absolute_difference_as_percent_of_the_mean_size": 11.0, "mean_absolute_difference_in_changes_between_members_as_percent_of_their_mean_size": 43.9}}}, {"quantity": "the path's highest free energy above the separate reactants at 25 °C, in kJ/mol", "methods_and_checks": ["Each cluster is a free molecule, whose name gives the bond that breaks after a dash, or as atoms 1 and 2 of its SMILES, and one step's rate isn't a film's etch rate. The functionals' values are def2-TZVPD single points by PySCF 2.15.1, in SMD water unless another continuum is named, on B3LYP-D4's structures, which a learned potential proposed, and with B3LYP-D4's vibrations. Any CCSD(T) is Psi4 1.11's DLPNO, with MP2's correction to the basis limit and ωB97M-V's solvation. The separate reactants are the cluster alone, and the etchant with its waters, each at 1 mol/L but for water, which is pure. Every method's barrier is along the path whose top is the lowest found by ωB97M-V, though it may start from a minimum beside that path, and every method's highest free energy is on that same path, which needn't be the lowest by the other methods. These calculations missed their check against measurements. ωB97M-V's barriers are 13 kJ/mol (17%) off on average for molecules in water, and order 49 of 53 clearly different pairs rightly, but its differences are about as far off as the measured ones are large. Against films' etch rates it's 27 kJ/mol (30%) off for Si, Ge and their compounds, and 44 (54%) too low for metals' oxides. It orders only 24 of 35 clear pairs of films rightly, and wrongly makes nitride faster than silica in dilute HF, and Ge slower than Si in H₂O₂.", {"for": ["no further water molecules", "1 further water molecule"], "about": "The continuum alone hydrates a small ion too weakly, so with few waters the separate reactants lie too high, by tens of kJ/mol where there are none, and the levels above them are too low. The barrier can still be much higher, with so little water to carry a proton or hydrate the group that leaves."}], "members": [{"member": "no further water molecules", "ωB97M-V": 27.7, "PBE0-D3(BJ)": 35.4, "r²SCAN-D4": 27.4, "LC-ωPBE-D3(BJ)": 37.7, "CCSD(T)": 28.2, "ωB97M-V in C-PCM": 32.1}, {"member": "1 further water molecule", "ωB97M-V": 35.8, "PBE0-D3(BJ)": 42.9, "r²SCAN-D4": 36.3, "LC-ωPBE-D3(BJ)": 44.0, "CCSD(T)": 36.7, "ωB97M-V in C-PCM": 37.6}, {"member": "2 further water molecules", "ωB97M-V": 51.1, "PBE0-D3(BJ)": 56.4, "r²SCAN-D4": 50.0, "LC-ωPBE-D3(BJ)": 59.2, "CCSD(T)": 54.4, "ωB97M-V in C-PCM": 51.3}, {"member": "3 further water molecules", "ωB97M-V": 58.9, "PBE0-D3(BJ)": 58.7, "r²SCAN-D4": 46.6, "LC-ωPBE-D3(BJ)": 65.2, "CCSD(T)": 69.6, "ωB97M-V in C-PCM": 56.3}, {"member": "4 further water molecules", "ωB97M-V": 56.8, "PBE0-D3(BJ)": 57.5, "r²SCAN-D4": 44.8, "LC-ωPBE-D3(BJ)": 64.3, "CCSD(T)": 67.5, "ωB97M-V in C-PCM": 58.0}, {"member": "6 further water molecules", "ωB97M-V": 53.0, "PBE0-D3(BJ)": 50.8, "r²SCAN-D4": 45.3, "LC-ωPBE-D3(BJ)": 54.0, "ωB97M-V in C-PCM": 54.1}], "agreement": {"margin": 4.0, "all methods": {"on_each_member's_sign": {"agree": 6, "disagree": 0}, "on_each_pair's_order": {"agree": 9, "disagree": 1, "too_close_to_tell": 5}}, "PBE0-D3(BJ) against ωB97M-V": {"on_each_member's_sign": {"agree": 6, "disagree": 0}, "on_each_pair's_order": {"agree": 10, "disagree": 0, "too_close_to_tell": 5}, "mean_difference": 3.07, "mean_absolute_difference_as_percent_of_the_mean_size": 8.2, "mean_absolute_difference_in_changes_between_members_as_percent_of_their_mean_size": 34.4}, "r²SCAN-D4 against ωB97M-V": {"on_each_member's_sign": {"agree": 6, "disagree": 0}, "on_each_pair's_order": {"agree": 9, "disagree": 1, "too_close_to_tell": 5}, "mean_difference": -5.48, "mean_absolute_difference_as_percent_of_the_mean_size": 12.0, "mean_absolute_difference_in_changes_between_members_as_percent_of_their_mean_size": 47.8}, "LC-ωPBE-D3(BJ) against ωB97M-V": {"on_each_member's_sign": {"agree": 6, "disagree": 0}, "on_each_pair's_order": {"agree": 12, "disagree": 0, "too_close_to_tell": 3}, "mean_difference": 6.85, "mean_absolute_difference_as_percent_of_the_mean_size": 14.5, "mean_absolute_difference_in_changes_between_members_as_percent_of_their_mean_size": 23.2}, "ωB97M-V in C-PCM against ωB97M-V": {"on_each_member's_sign": {"agree": 6, "disagree": 0}, "on_each_pair's_order": {"agree": 11, "disagree": 0, "too_close_to_tell": 4}, "mean_difference": 1.02, "mean_absolute_difference_as_percent_of_the_mean_size": 4.0, "mean_absolute_difference_in_changes_between_members_as_percent_of_their_mean_size": 18.1}, "CCSD(T) against ωB97M-V": {"on_each_member's_sign": {"agree": 5, "disagree": 0}, "on_each_pair's_order": {"agree": 9, "disagree": 0, "too_close_to_tell": 1}, "mean_difference": 5.22, "mean_absolute_difference_as_percent_of_the_mean_size": 11.3, "mean_absolute_difference_in_changes_between_members_as_percent_of_their_mean_size": 36.2}}}]}